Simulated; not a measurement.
{"formula": "MnV4S8", "space_group": "P6_3/mmc", "property": "altermagnetism and spin splitting", "method": {"name": "r²SCAN", "program": "dft", "known_error": "Its classing of a given order agreed with a second analysis for all 137 antiferromagnets in our tests, so it is as sure as the calculated order and structure."}, "notes": ["These values belong to the calculated collinear order, which may well not be the real one, and another order would have others.", "The remaining notes are on the crystal's structure and ground state.", "r²SCAN can choose the wrong magnetic order, or give one to a crystal that really has none."], "caution": "The crystal's structure or ground state is in some doubt; see the notes after the results.", "structure": {"cell": {"a": 6.437, "c": 12.423}, "sites": [["Mn", "2a", 0, 0, 0], ["V", "2b", 0, 0, 0.25], ["V", "6h", 0.4935, 0.987, 0.25], ["S", "4f", "1/3", "2/3", 0.1295], ["S", "12k", 0.1682, 0.3364, 0.6327]], "relaxed_in": "r²SCAN", "starting_structure": "a guess, made by putting other elements into another crystal's structure, and relaxing or resizing it with learned potentials"}, "values": {"is_altermagnet": false, "largest_spin_moment_within_a_sphere_μB": 4.11, "best_other_order_less_best_altermagnet_meV_per_magnetic_atom": -19}, "ground_state": {"method": "r²SCAN", "program": "dft", "energy_above_hull_meV_per_atom": 28, "magnetic_order": "antiferromagnetic"}, "notes_on_the_results": {"notes": ["In the calculated order, spins are opposed in all of the Mn–V1 pairs at 3.11 Å and in half of the V1–V2 pairs at 3.22 Å. An element's sites are numbered as they come in the structure. The real crystal's pattern can be another.", "It isn't an altermagnet, since a translation takes one spin's atoms to the other's, which makes the two spins' bands the same at every k-point. Of the orders that were searched, the best altermagnet lies 19 meV per magnetic atom higher. That compares the best order of each sort on the structure and k-points of the search's rougher runs, and so leaves out what each gains by relaxing.", "The remaining notes are on the crystal's structure and ground state.", "Another structure of this formula, one built by analogy in space group P-1, lies 28 meV per atom below the crystal.", "In its magnetic order, a distortion shifts atoms by up to 0.05 Å, which is averaged out in the structure that is given.", "Calculated moments can open a gap as narrow as this crystal's in one that is really a metal, as r²SCAN's do in TaSe₂, though a real gap may also be wider."]}}